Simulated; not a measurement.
{"formula": "Ta6MnIn", "space_group": "Pm-3", "property": "Bader charges", "method": {"name": "r²SCAN, with Bader's analysis of the density", "program": "our DFT code", "known_error": "In our tests on over 100 crystals, our DFT code's and VASP's mean charges of an element differed by 0.01 e in the median, and by about 0.3 e at most, in perchlorates, where our DFT code's match a calculation with all the electrons."}, "notes": ["A Bader charge is not an oxidation state: in a salt it's usually smaller, and in an alloy it also counts how the atoms share the space.", "Our own script averages the atoms' charges, and gives any maximum of the density on a bond between two like atoms of a non-metal or metalloid to those atoms.", "Electrons between the atoms, as in an electride, count as an atom's unless the density has a maximum there.", "The values leave out spin–orbit coupling.", "The remaining notes are on the crystal's structure and ground state.", "r²SCAN can give a metal moments that are too large, or that the real one lacks, and can choose the wrong order."], "values": {"mean_charges_e": {"Ta": 0.2, "Mn": -0.36, "In": -0.82}, "mean_basin_volumes_Å3": {"Ta": 17.9, "Mn": 15.3, "In": 19.6}}, "structure": {"cell": {"a": 5.223}, "sites": [["Ta", "6f", 0.2445, 0, 0.5], ["Mn", "1a", 0, 0, 0], ["In", "1b", 0.5, 0.5, 0.5]], "relaxed_in": "r²SCAN", "starting_structure": "a guess, made by putting other elements into a known structure and scaling its cell"}, "ground_state": {"method": "r²SCAN", "program": "our DFT code", "energy_above_hull_meV_per_atom": 67, "magnetic_order": "ferrimagnetic"}, "run_times": {"this_property": ["Our DFT code, r²SCAN single point with Bader charges (8 atoms, 686 k-points, spin-polarised): 55 s on 4 vCPUs (AMD EPYC)."]}}